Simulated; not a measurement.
{"series": "Diffusion of Ti along grain boundaries of Rh (fcc)", "what_changes": "the boundary", "about": "These values are gathered from the members' own records, and the series may have further members that aren't given here. A pair of members is compared in the methods that have both. The methods disagree on it if two put it in opposite orders, each by more than any stated margin, and it's otherwise too close to tell if one is within that margin. Signs are counted likewise. A percentage is null where the mean size is within the margin. Agreement between methods doesn't show that they're right.", "quantities": [{"quantity": "activation energy in the easiest direction, in eV", "methods_and_checks": ["r²SCAN forms and saddles in the DFT code, from a learned potential's search, with the other methods as single points on those structures, scaled to their own lattices. They're at 0 K, with one defect in a small periodic cell. Each activation energy counts from the lowest state in its own cell, so a boundary that binds the mover can have a higher one than the crystal and still carry more. H, B, C, N and O were made to travel only as interstitials. This sort missed its lab check, of activation energies in metals. Differences between guests in one metal were off by 0.41 eV, or 148% of their measured size. Differences between metals' self-diffusion were off by 0.50 eV, or 54% of their measured size. Most guests' measurements are of the triple product, which includes segregation, and were compared with the route's top over the guest in the perfect crystal. The median of three of our higher-energy boundaries stood for a polycrystal. Each was taken in its easiest direction, though a real polycrystal needs the harder ones too."], "members": [{"member": "Σ3 (111)[1-10] symmetric tilt boundary", "r²SCAN": 3.31, "PBEsol": 3.63, "RPBE": 3.07}, {"member": "Σ11 (113)[1-10] symmetric tilt boundary", "r²SCAN": 2.32, "PBEsol": 2.56, "RPBE": 2.14}, {"member": "Σ3 (112)[1-10] symmetric tilt boundary", "r²SCAN": 2.64, "PBEsol": 2.82, "RPBE": 2.41}, {"member": "Σ9 (221)[1-10] symmetric tilt boundary", "r²SCAN": 2.28, "PBEsol": 2.37, "RPBE": 2.05}, {"member": "Σ5 (001) twist boundary", "r²SCAN": 1.95, "PBEsol": 2.05, "RPBE": 1.77}, {"member": "Σ9 (114)[1-10] symmetric tilt boundary", "note": "For Ti as an interstitial, or on a site beside an interstitial Rh atom, at the boundary: the host can rebuild around it into a structure that is 1.10 eV lower in r²SCAN, at the relaxations' settings. That was set aside, so its forms here are only metastable, and a route through rebuilt ones might have a lower top.", "r²SCAN": 2.54, "PBEsol": 2.94, "RPBE": 2.43}, {"member": "Σ7 (321)[-111] symmetric tilt boundary", "r²SCAN": 1.93, "PBEsol": 1.98, "RPBE": 1.71}, {"member": "Σ5 (210)[001] symmetric tilt boundary", "r²SCAN": 2.0, "PBEsol": 2.07, "RPBE": 1.83}, {"member": "Σ5 (310)[001] symmetric tilt boundary", "note": "For Ti as an interstitial, or on a site beside an interstitial Rh atom, at the boundary: its highest hop along [001] moves 7 atoms at once, by 9.6 Å in all, in a cell only 9.7 Å wide, so its barrier may depend on that width.", "r²SCAN": 1.54, "PBEsol": 1.56, "RPBE": 1.38}], "agreement": {"margin": 0.05, "all methods": {"on_each_member's_sign": {"agree": 9, "disagree": 0}, "on_each_pair's_order": {"agree": 32, "disagree": 1, "too_close_to_tell": 3}}, "PBEsol against r²SCAN": {"on_each_member's_sign": {"agree": 9, "disagree": 0}, "on_each_pair's_order": {"agree": 32, "disagree": 1, "too_close_to_tell": 3}, "mean_difference": 0.163, "mean_absolute_difference_as_percent_of_the_mean_size": 7.2, "mean_absolute_difference_in_changes_between_members_as_percent_of_their_mean_size": 25.8}, "RPBE against r²SCAN": {"on_each_member's_sign": {"agree": 9, "disagree": 0}, "on_each_pair's_order": {"agree": 32, "disagree": 0, "too_close_to_tell": 4}, "mean_difference": -0.191, "mean_absolute_difference_as_percent_of_the_mean_size": 8.4, "mean_absolute_difference_in_changes_between_members_as_percent_of_their_mean_size": 8.3}}}, {"quantity": "segregation energy of the lowest state, in eV (negative where it's bound)", "methods_and_checks": ["r²SCAN forms and saddles in the DFT code, from a learned potential's search, with the other methods as single points on those structures, scaled to their own lattices. They're at 0 K, with one defect in a small periodic cell. Each activation energy counts from the lowest state in its own cell, so a boundary that binds the mover can have a higher one than the crystal and still carry more. H, B, C, N and O were made to travel only as interstitials. This sort missed its lab check, of activation energies in metals. Differences between guests in one metal were off by 0.41 eV, or 148% of their measured size. Differences between metals' self-diffusion were off by 0.50 eV, or 54% of their measured size. Most guests' measurements are of the triple product, which includes segregation, and were compared with the route's top over the guest in the perfect crystal. The median of three of our higher-energy boundaries stood for a polycrystal. Each was taken in its easiest direction, though a real polycrystal needs the harder ones too."], "members": [{"member": "Σ3 (111)[1-10] symmetric tilt boundary", "r²SCAN": -0.1, "PBEsol": -0.1, "RPBE": -0.08}, {"member": "Σ11 (113)[1-10] symmetric tilt boundary", "r²SCAN": -0.05, "PBEsol": -0.06, "RPBE": -0.04}, {"member": "Σ3 (112)[1-10] symmetric tilt boundary", "r²SCAN": -0.09, "PBEsol": -0.09, "RPBE": -0.08}, {"member": "Σ9 (221)[1-10] symmetric tilt boundary", "r²SCAN": -0.18, "PBEsol": -0.18, "RPBE": -0.16}, {"member": "Σ5 (001) twist boundary", "r²SCAN": -0.16, "PBEsol": -0.16, "RPBE": -0.14}, {"member": "Σ9 (114)[1-10] symmetric tilt boundary", "note": "For Ti as an interstitial, or on a site beside an interstitial Rh atom, at the boundary: the host can rebuild around it into a structure that is 1.10 eV lower in r²SCAN, at the relaxations' settings. That was set aside, so its forms here are only metastable, and a route through rebuilt ones might have a lower top.", "r²SCAN": -0.29, "PBEsol": -0.33, "RPBE": -0.27}, {"member": "Σ7 (321)[-111] symmetric tilt boundary", "r²SCAN": -0.03, "PBEsol": -0.08, "RPBE": -0.03}, {"member": "Σ5 (210)[001] symmetric tilt boundary", "r²SCAN": -0.07, "PBEsol": -0.08, "RPBE": -0.06}, {"member": "Σ5 (310)[001] symmetric tilt boundary", "note": "For Ti as an interstitial, or on a site beside an interstitial Rh atom, at the boundary: its highest hop along [001] moves 7 atoms at once, by 9.6 Å in all, in a cell only 9.7 Å wide, so its barrier may depend on that width.", "r²SCAN": -0.17, "PBEsol": -0.17, "RPBE": -0.15}], "agreement": {"margin": 0.05, "all methods": {"on_each_member's_sign": {"agree": 7, "disagree": 0, "too_close_to_tell": 2}, "on_each_pair's_order": {"agree": 23, "disagree": 0, "too_close_to_tell": 13}}, "PBEsol against r²SCAN": {"on_each_member's_sign": {"agree": 7, "disagree": 0, "too_close_to_tell": 2}, "on_each_pair's_order": {"agree": 23, "disagree": 0, "too_close_to_tell": 13}, "mean_difference": -0.0122, "mean_absolute_difference_as_percent_of_the_mean_size": 9.6, "mean_absolute_difference_in_changes_between_members_as_percent_of_their_mean_size": 20.6}, "RPBE against r²SCAN": {"on_each_member's_sign": {"agree": 7, "disagree": 0, "too_close_to_tell": 2}, "on_each_pair's_order": {"agree": 23, "disagree": 0, "too_close_to_tell": 13}, "mean_difference": 0.0144, "mean_absolute_difference_as_percent_of_the_mean_size": 11.4, "mean_absolute_difference_in_changes_between_members_as_percent_of_their_mean_size": 8.2}}}, {"quantity": "activation energy in the easiest direction less the perfect crystal's, in eV", "methods_and_checks": ["r²SCAN forms and saddles in the DFT code, from a learned potential's search, with the other methods as single points on those structures, scaled to their own lattices. They're at 0 K, with one defect in a small periodic cell. Each activation energy counts from the lowest state in its own cell, so a boundary that binds the mover can have a higher one than the crystal and still carry more. H, B, C, N and O were made to travel only as interstitials. This sort missed its lab check, of activation energies in metals. Differences between guests in one metal were off by 0.41 eV, or 148% of their measured size. Differences between metals' self-diffusion were off by 0.50 eV, or 54% of their measured size. Most guests' measurements are of the triple product, which includes segregation, and were compared with the route's top over the guest in the perfect crystal. The median of three of our higher-energy boundaries stood for a polycrystal. Each was taken in its easiest direction, though a real polycrystal needs the harder ones too."], "members": [{"member": "Σ3 (111)[1-10] symmetric tilt boundary", "r²SCAN": -0.42, "PBEsol": -0.44, "RPBE": -0.39}, {"member": "Σ11 (113)[1-10] symmetric tilt boundary", "r²SCAN": -1.41, "PBEsol": -1.51, "RPBE": -1.32}, {"member": "Σ3 (112)[1-10] symmetric tilt boundary", "r²SCAN": -1.09, "PBEsol": -1.25, "RPBE": -1.05}, {"member": "Σ9 (221)[1-10] symmetric tilt boundary", "r²SCAN": -1.45, "PBEsol": -1.7, "RPBE": -1.41}, {"member": "Σ5 (001) twist boundary", "r²SCAN": -1.77, "PBEsol": -2.03, "RPBE": -1.69}, {"member": "Σ9 (114)[1-10] symmetric tilt boundary", "note": "For Ti as an interstitial, or on a site beside an interstitial Rh atom, at the boundary: the host can rebuild around it into a structure that is 1.10 eV lower in r²SCAN, at the relaxations' settings. That was set aside, so its forms here are only metastable, and a route through rebuilt ones might have a lower top.", "r²SCAN": -1.19, "PBEsol": -1.13, "RPBE": -1.03}, {"member": "Σ7 (321)[-111] symmetric tilt boundary", "r²SCAN": -1.79, "PBEsol": -2.09, "RPBE": -1.74}, {"member": "Σ5 (210)[001] symmetric tilt boundary", "r²SCAN": -1.72, "PBEsol": -2.01, "RPBE": -1.63}, {"member": "Σ5 (310)[001] symmetric tilt boundary", "note": "For Ti as an interstitial, or on a site beside an interstitial Rh atom, at the boundary: its highest hop along [001] moves 7 atoms at once, by 9.6 Å in all, in a cell only 9.7 Å wide, so its barrier may depend on that width.", "r²SCAN": -2.19, "PBEsol": -2.51, "RPBE": -2.08}], "agreement": {"margin": 0.05, "all methods": {"on_each_member's_sign": {"agree": 9, "disagree": 0}, "on_each_pair's_order": {"agree": 32, "disagree": 1, "too_close_to_tell": 3}}, "PBEsol against r²SCAN": {"on_each_member's_sign": {"agree": 9, "disagree": 0}, "on_each_pair's_order": {"agree": 32, "disagree": 1, "too_close_to_tell": 3}, "mean_difference": -0.182, "mean_absolute_difference_as_percent_of_the_mean_size": 13.5, "mean_absolute_difference_in_changes_between_members_as_percent_of_their_mean_size": 26.7}, "RPBE against r²SCAN": {"on_each_member's_sign": {"agree": 9, "disagree": 0}, "on_each_pair's_order": {"agree": 32, "disagree": 0, "too_close_to_tell": 4}, "mean_difference": 0.0767, "mean_absolute_difference_as_percent_of_the_mean_size": 5.3, "mean_absolute_difference_in_changes_between_members_as_percent_of_their_mean_size": 8.2}}}, {"quantity": "activation energy of that mover's dilute flux in the easiest direction less the perfect crystal's, in eV (with the segregation energy counted)", "methods_and_checks": ["r²SCAN forms and saddles in the DFT code, from a learned potential's search, with the other methods as single points on those structures, scaled to their own lattices. They're at 0 K, with one defect in a small periodic cell. Each activation energy counts from the lowest state in its own cell, so a boundary that binds the mover can have a higher one than the crystal and still carry more. H, B, C, N and O were made to travel only as interstitials. This sort missed its lab check, of activation energies in metals. Differences between guests in one metal were off by 0.41 eV, or 148% of their measured size. Differences between metals' self-diffusion were off by 0.50 eV, or 54% of their measured size. Most guests' measurements are of the triple product, which includes segregation, and were compared with the route's top over the guest in the perfect crystal. The median of three of our higher-energy boundaries stood for a polycrystal. Each was taken in its easiest direction, though a real polycrystal needs the harder ones too."], "members": [{"member": "Σ3 (111)[1-10] symmetric tilt boundary", "r²SCAN": -0.51, "PBEsol": -0.54, "RPBE": -0.48}, {"member": "Σ11 (113)[1-10] symmetric tilt boundary", "r²SCAN": -1.45, "PBEsol": -1.57, "RPBE": -1.36}, {"member": "Σ3 (112)[1-10] symmetric tilt boundary", "r²SCAN": -1.18, "PBEsol": -1.34, "RPBE": -1.14}, {"member": "Σ9 (221)[1-10] symmetric tilt boundary", "r²SCAN": -1.63, "PBEsol": -1.88, "RPBE": -1.57}, {"member": "Σ5 (001) twist boundary", "r²SCAN": -1.93, "PBEsol": -2.18, "RPBE": -1.83}, {"member": "Σ9 (114)[1-10] symmetric tilt boundary", "note": "For Ti as an interstitial, or on a site beside an interstitial Rh atom, at the boundary: the host can rebuild around it into a structure that is 1.10 eV lower in r²SCAN, at the relaxations' settings. That was set aside, so its forms here are only metastable, and a route through rebuilt ones might have a lower top.", "r²SCAN": -1.48, "PBEsol": -1.46, "RPBE": -1.3}, {"member": "Σ7 (321)[-111] symmetric tilt boundary", "r²SCAN": -1.82, "PBEsol": -2.17, "RPBE": -1.77}, {"member": "Σ5 (210)[001] symmetric tilt boundary", "r²SCAN": -1.79, "PBEsol": -2.09, "RPBE": -1.69}, {"member": "Σ5 (310)[001] symmetric tilt boundary", "note": "For Ti as an interstitial, or on a site beside an interstitial Rh atom, at the boundary: its highest hop along [001] moves 7 atoms at once, by 9.6 Å in all, in a cell only 9.7 Å wide, so its barrier may depend on that width.", "r²SCAN": -2.36, "PBEsol": -2.68, "RPBE": -2.23}], "agreement": {"margin": 0.05, "all methods": {"on_each_member's_sign": {"agree": 9, "disagree": 0}, "on_each_pair's_order": {"agree": 33, "disagree": 0, "too_close_to_tell": 3}}, "PBEsol against r²SCAN": {"on_each_member's_sign": {"agree": 9, "disagree": 0}, "on_each_pair's_order": {"agree": 33, "disagree": 0, "too_close_to_tell": 3}, "mean_difference": -0.196, "mean_absolute_difference_as_percent_of_the_mean_size": 12.7, "mean_absolute_difference_in_changes_between_members_as_percent_of_their_mean_size": 26.2}, "RPBE against r²SCAN": {"on_each_member's_sign": {"agree": 9, "disagree": 0}, "on_each_pair's_order": {"agree": 34, "disagree": 0, "too_close_to_tell": 2}, "mean_difference": 0.0867, "mean_absolute_difference_as_percent_of_the_mean_size": 5.5, "mean_absolute_difference_in_changes_between_members_as_percent_of_their_mean_size": 9.4}}}]}